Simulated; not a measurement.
{"formula": "La7GdO12", "space_group": "I2_12_12_1", "property": "magnetic ground state among collinear orders", "method": {"name": "r²SCAN", "program": "dft", "known_error": "On compounds whose moments are Gd's in our tests, it told rightly whether a magnet has a net moment or is an antiferromagnet in 74 of 88, and gave a net moment to 14 of the 68 antiferromagnets. Its competing phases and elements may have used one too. Put on one zero, their energies agreed within 0.13 meV per atom in nine of ten, but about one magnetic run in fifty ended in another state."}, "notes": ["The moments are spins alone, and a site's is that within a sphere whose radius is about 0.4 of its atom's shortest bond.", "This is the lowest state found from nine collinear starts.", "The gap in r²SCAN is typically 20 to 30% too narrow, by our tests."], "caution": "Some of these results are doubtful; see the notes after them.", "values": {"magnetic_order": "ferromagnetic", "kind_of_order_is_decided_in_this_method": false, "net_moment_μB_per_formula_unit": 7.0, "magnetisation_T": 0.23, "site_moments_μB": {"Gd": 6.86}}, "structure": {"cell": {"a": 11.294, "b": 11.302, "c": 11.319}, "sites": [["La", "4a", 0.2208, 0, 0.25], ["La", "4a", 0.724, 0, 0.25], ["La", "4b", 0.25, 0.7783, 0], ["La", "4c", 0, 0.25, 0.2186], ["La", "4c", 0, 0.25, 0.7234], ["La", "8d", 0.0011, 0.0038, 0.9975], ["Gd", "4b", 0.25, 0.2811, 0], ["O", "8d", 0.1006, 0.1375, 0.3713], ["O", "8d", 0.108, 0.3556, 0.8741], ["O", "8d", 0.1284, 0.1019, 0.6405], ["O", "8d", 0.129, 0.3973, 0.1356], ["O", "8d", 0.1391, 0.3725, 0.6027], ["O", "8d", 0.1442, 0.1335, 0.0978]], "relaxed_in": "r²SCAN", "starting_structure": "a guess, made by putting other elements into another crystal's structure, and relaxing or resizing it with learned potentials"}, "ground_state": {"method": "r²SCAN", "program": "dft", "energy_above_hull_meV_per_atom": 8}, "notes_on_the_results": {"notes": ["The lowest orders that were compared lie within 1 meV per magnetic atom of each other, so in this method the crystal would order only below about 10 K, if at all, unless other pairs of spins couple more strongly.", "The magnetic order is undecided, since the lowest states are too close to rank with confidence. One of them has opposed spins and no net moment, and the values are for another."]}}